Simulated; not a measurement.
{"title": "Br dissolved in orthorhombic MoN, between its sites and at its vacancies", "series": ["Br in conducting nitrides, at vacancies", "Br in conducting nitrides, between the sites", "Light impurities in orthorhombic MoN, at Mo vacancies", "Light impurities in orthorhombic MoN, at N vacancies", "Light impurities in orthorhombic MoN, between the sites"], "method": "Plane-wave PAW DFT in VASP 6.6.1, in a neutral periodic cell of the ideal crystal, of fixed size, with no spin–orbit coupling. The supercells have no spin, though PBEsol tested the guest's main structures for a moment. The learned potentials PET-OMat-S 1.0 and PET-MAD-S 1.6 proposed structures and shaped the optimiser's steps, and give none of the values. r²SCAN relaxed them with quicker settings: a coarse 2×2×2 k-mesh, a smearing of 0.2 eV, a cutoff of 400 eV, and softer PAW datasets, some with fewer semicore shells. Those also gave the guest's force constants, by central differences with the host held still. Its final energies are single points at 500 eV, with the recommended or harder datasets, on a 6×6×5 mesh in the coarse mesh's density (Harris's energy), extrapolated from a smearing of 0.1 eV to none. For those each structure was given any symmetry that it had within 0.1 Å, and stretched to those datasets' lattice, which was relaxed at 800 eV. r²SCAN+rVV10, PBEsol and RPBE gave single points at those structures on the coarse mesh, stretched to each one's own lattice (for r²SCAN+rVV10 only to first order, by the pressure), and take r²SCAN's correction for the mesh and its force constants. Each relaxed its own gases and elements.", "search": "Each potential relaxed the guest from starts all over the crystal and within 2.8 Å of each vacancy, and shook the lowest forms. Forms with a neighbour of another element in the vacancy, and the guest at that neighbour's site, were also sought. r²SCAN screened the unlike low ones by single points, and relaxed the likeliest. A lower form can be missed, and the guest meets no other defect or guest. Twenty random cases were searched again, harder and from another seed but with the same potentials. They gave no lower interstitial, and one trap that was 0.04 eV lower. ", "definitions": "A solution energy is that of putting one guest atom in the crystal, in the lowest form found, and is positive where that costs energy. It's static unless it has the zero-point energies, of the guest and the gas alone. At a vacancy the guest may take the empty site or lie beside it, and the removed atom joins its own pure element (body-centred cubic Mo; N₂ gas), so those energies are lower in a crystal that is poor in that element, and the sites are not for one equilibrium. A binding energy is that gained when an interstitial guest meets a vacancy that is already there. A solubility is the guests per host atom in equilibrium with 1 bar of each named gas, for an ideal gas and guests that don't meet. Above about −2 it only says how far the guest's activity must fall for the solution to be dilute, and any compound that the guest forms with the host would cap it. Values at a temperature count the guest's own harmonic vibrations and its equivalent places, but not the host's vibrations, expansion, melting or changes of phase, which can be worth a decade or two. A relaxation volume is the defect's swelling of the crystal at a fixed shape: the rise in the cell's pressure times its volume, over the bulk modulus for an even scaling of the perfect crystal. A free crystal's can differ much where the crystal is anisotropic or its atoms shift under pressure, and a small one even in sign. The strain energy is roughly what the even swelling would release, and hasn't been taken off.", "known_errors": "We found no sound measurement for this sort of guest and host, so these values are unchecked. In tests, a still finer mesh moved solution and binding energies by up to 0.07 eV (6%) in eight cases, harder datasets at 600 eV by up to 0.04 eV (1%) in six, and a self-consistent density moved five solution energies by up to 0.03 eV (1%). Seventeen metals' vacancies were within 3% of a second program's. The fine mesh's own correction can be 0.6 eV (20 to 60%), so the other methods, which borrow it, aren't wholly independent. The cell's size wasn't tested. Relaxation volumes come from the coarse mesh, and were up to 12% off for five interstitials, and probably about 20% for copper's vacancy, though one doubtful test gave 50%.", "doubts": ["Some of these results are doubtful; see the notes after them."], "host": {"name": "orthorhombic MoN", "structure": "MnP type, a distortion of the NiAs stacking, as a model of the hexagonal δ phase, which is unstable at 0 K in r²SCAN", "space_group": "Pnma (62)", "r²SCAN lattice constants, Å": [5.625, 2.857, 5.024], "r²SCAN bulk modulus, under a uniform stretch with no relaxation, GPa": 370, "supercell": "96 sites, about 10 Å or more from their images", "formation energy, eV per atom": {"r²SCAN": -0.5, "r²SCAN+rVV10": -0.58, "PBEsol": -0.61, "RPBE": -0.23}, "r²SCAN mean Bader charges, e": {"Mo": 1.46, "N": -1.46}}, "forms": {"as an interstitial": {"solution energy, eV": {"from Br₂ gas": {"static": {"r²SCAN": 7.94, "r²SCAN+rVV10": 7.88, "PBEsol": 7.94, "RPBE": 8.02}, "with zero-point energies": {"r²SCAN": 7.98, "r²SCAN+rVV10": 7.92, "PBEsol": 7.98, "RPBE": 8.06}}, "from HBr, leaving H₂": {"static": {"r²SCAN": 8.48, "r²SCAN+rVV10": 8.41, "PBEsol": 8.47, "RPBE": 8.5}, "with zero-point energies": {"r²SCAN": 8.5, "r²SCAN+rVV10": 8.44, "PBEsol": 8.49, "RPBE": 8.53}}}, "agreement": "r²SCAN, r²SCAN+rVV10, PBEsol and RPBE put the static solution energy from Br₂ gas from 7.88 to 8.02 eV, a spread of 2% of r²SCAN's value.", "log₁₀ of the solubility in this form": {"under Br₂": {"100 °C": {"r²SCAN": -113.0, "r²SCAN+rVV10": -112.2, "PBEsol": -112.9, "RPBE": -114.1}, "400 °C": {"r²SCAN": -65.0, "r²SCAN+rVV10": -64.5, "PBEsol": -64.9, "RPBE": -65.6}, "800 °C": {"r²SCAN": -42.6, "r²SCAN+rVV10": -42.3, "PBEsol": -42.6, "RPBE": -43.1}}, "under HBr and H₂": {"100 °C": {"r²SCAN": -120.7, "r²SCAN+rVV10": -119.8, "PBEsol": -120.5, "RPBE": -121.0}, "400 °C": {"r²SCAN": -69.4, "r²SCAN+rVV10": -68.9, "PBEsol": -69.3, "RPBE": -69.6}, "800 °C": {"r²SCAN": -45.5, "r²SCAN+rVV10": -45.2, "PBEsol": -45.5, "RPBE": -45.7}}}, "r²SCAN's lowest form": {"form": "The guest is on a site of N, 0.02 Å from its centre. Site with no atom of its own within 0.7 Å: N (3.4 Å from the guest). An atom of N (2.7 Å from the guest) lies off the sites, or shares one. An atom of N (3.9 Å from the guest) lies off the sites, or shares one.", "guest's nearest atoms' distances, Å": {"Mo": [2.41, 2.43, 2.43, 2.46, 2.47, 2.49], "N": [2.72, 2.85, 2.88, 2.91, 2.95, 2.95, 2.99, 3.11]}, "guest's Bader charge, e": -0.62, "guest's Bader volume, Å³": 15.2, "quanta of the guest's vibrations, meV": [33, 35, 35], "relaxation volume, Å³": 23.7, "strain energy of the fixed cell, eV": 0.67, "atoms around the guest (x y z from it, Å)": "Mo 1.41 -1.65 1.05; Mo 1.40 0.06 -1.98; Mo 1.45 1.63 1.08; Mo -1.59 -1.65 0.88; Mo -1.49 1.64 1.10; Mo -1.55 -0.21 -1.93; N -2.21 1.37 -0.80; N 0.02 2.85 0.00; N 0.02 -2.88 -0.02; N -0.14 -1.46 2.51; N -0.06 -1.47 -2.56; N -0.16 1.42 -2.59; N -0.04 1.46 2.61; N 2.64 1.43 -0.80; N 2.66 -1.46 -0.87; N 2.80 -0.03 1.72; N -2.82 0.00 1.70; N -2.98 -1.41 -0.80"}, "other low forms": [{"static energy over that form, eV": {"r²SCAN": 0.17, "r²SCAN+rVV10": 0.19, "PBEsol": 0.45, "RPBE": 0.34}, "in r²SCAN": {"form": "The guest is on a site of N, 0.12 Å from its centre. Site with no atom of its own within 0.7 Å: N (2.8 Å from the guest). An atom of N (2.9 Å from the guest) lies off the sites, or shares one. An atom of N (3.0 Å from the guest) lies off the sites, or shares one.", "guest's nearest atoms' distances, Å": {"Mo": [2.4, 2.4, 2.41, 2.44, 2.47, 2.47], "N": [2.84, 2.86, 2.87, 2.88, 2.96, 2.99, 3.01, 3.03, 3.09]}, "guest's Bader charge, e": -0.63, "guest's Bader volume, Å³": 15.0, "quanta of the guest's vibrations, meV": [32, 36, 37], "relaxation volume, Å³": 24.6, "strain energy of the fixed cell, eV": 0.72, "atoms around the guest (x y z from it, Å)": "Mo -1.32 1.64 -1.15; Mo 1.83 -0.17 1.56; Mo -1.33 -1.66 -1.14; Mo -1.45 -0.15 1.95; Mo 1.69 1.59 -0.85; Mo 1.69 -1.59 -0.85; N 0.06 -2.83 -0.05; N 0.12 2.86 -0.05; N -0.40 1.45 2.45; N 0.26 -1.35 2.53; N 0.26 -1.49 -2.54; N 0.95 1.44 2.44; N 0.22 1.47 -2.62; N -2.56 1.45 0.75; N -2.62 -1.46 0.74; N -2.69 -0.01 -1.77; N 2.91 -0.03 -1.78"}}]}, "at the Mo vacancy": {"lone vacancy's formation energy, eV": {"r²SCAN": 0.98, "r²SCAN+rVV10": 1.16, "PBEsol": 1.38, "RPBE": 0.69}, "solution energy, with the making of the vacancy, eV": {"from Br₂ gas": {"static": {"r²SCAN": 6.46, "r²SCAN+rVV10": 6.5, "PBEsol": 6.7, "RPBE": 6.38}, "with zero-point energies": {"r²SCAN": 6.5, "r²SCAN+rVV10": 6.53, "PBEsol": 6.73, "RPBE": 6.41}}, "from HBr, leaving H₂": {"static": {"r²SCAN": 7.0, "r²SCAN+rVV10": 7.03, "PBEsol": 7.23, "RPBE": 6.86}, "with zero-point energies": {"r²SCAN": 7.02, "r²SCAN+rVV10": 7.05, "PBEsol": 7.25, "RPBE": 6.87}}}, "binding energy, eV": {"static": {"r²SCAN": 2.46, "r²SCAN+rVV10": 2.54, "PBEsol": 2.62, "RPBE": 2.33}, "with zero-point energies": {"r²SCAN": 2.46, "r²SCAN+rVV10": 2.55, "PBEsol": 2.63, "RPBE": 2.34}}, "agreement": "r²SCAN, r²SCAN+rVV10, PBEsol and RPBE put the static binding energy from 2.33 to 2.62 eV, a spread of 12% of r²SCAN's value.", "log₁₀ of the vacancies per host atom that would trap half of the guests": {"100 °C": {"r²SCAN": -33.5, "r²SCAN+rVV10": -34.6, "PBEsol": -35.6, "RPBE": -31.7}, "400 °C": {"r²SCAN": -18.6, "r²SCAN+rVV10": -19.3, "PBEsol": -19.9, "RPBE": -17.7}, "800 °C": {"r²SCAN": -11.7, "r²SCAN+rVV10": -12.2, "PBEsol": -12.6, "RPBE": -11.2}}, "in r²SCAN": {"form": "The guest lies 0.71 Å from the nearest site, which is one of N. Sites with no atom of their own within 0.7 Å: N (0.7 Å from the guest), Mo (1.5 Å from the guest), N (3.6 Å from the guest). An atom of N (3.2 Å from the guest) lies off the sites, or shares one. An atom of N (4.0 Å from the guest) lies off the sites, or shares one.", "guest's nearest atoms' distances, Å": {"Mo": [2.37, 2.43, 2.43, 2.81, 2.81], "N": [2.7, 2.7, 2.73, 2.73, 2.95, 2.95]}, "guest's Bader charge, e": -0.44, "guest's Bader volume, Å³": 16.7, "quanta of the guest's vibrations, meV": [18, 31, 39], "relaxation volume, Å³": 14.9, "strain energy of the fixed cell, eV": 0.27, "atoms around the guest (x y z from it, Å)": "Mo -2.08 0.00 1.14; Mo 0.94 1.62 -1.55; Mo 0.94 -1.62 -1.55; N -0.78 -1.53 2.09; N -0.78 1.53 2.09; N 2.26 1.51 0.28; N 2.26 -1.51 0.28; Mo -2.01 -1.52 -1.26; Mo -2.01 1.52 -1.26; N -0.47 -2.87 -0.50; N -0.47 2.87 -0.50; N 1.53 0.00 2.78; N 2.32 0.00 -2.23; Mo 0.83 2.91 1.25; Mo 0.83 -2.91 1.25; N -0.64 1.45 -3.01; N -0.64 -1.45 -3.01"}}, "at the N vacancy": {"lone vacancy's formation energy, eV": {"r²SCAN": 2.12, "r²SCAN+rVV10": 2.32, "PBEsol": 2.32, "RPBE": 1.45}, "solution energy, with the making of the vacancy, eV": {"from Br₂ gas": {"static": {"r²SCAN": 6.0, "r²SCAN+rVV10": 6.02, "PBEsol": 6.22, "RPBE": 5.88}, "with zero-point energies": {"r²SCAN": 6.05, "r²SCAN+rVV10": 6.06, "PBEsol": 6.27, "RPBE": 5.93}}, "from HBr, leaving H₂": {"static": {"r²SCAN": 6.55, "r²SCAN+rVV10": 6.55, "PBEsol": 6.75, "RPBE": 6.36}, "with zero-point energies": {"r²SCAN": 6.57, "r²SCAN+rVV10": 6.58, "PBEsol": 6.78, "RPBE": 6.39}}}, "binding energy, eV": {"static": {"r²SCAN": 4.06, "r²SCAN+rVV10": 4.18, "PBEsol": 4.03, "RPBE": 3.59}, "with zero-point energies": {"r²SCAN": 4.05, "r²SCAN+rVV10": 4.18, "PBEsol": 4.03, "RPBE": 3.58}}, "agreement": "r²SCAN, r²SCAN+rVV10, PBEsol and RPBE put the static binding energy from 3.59 to 4.18 eV, a spread of 15% of r²SCAN's value.", "log₁₀ of the vacancies per host atom that would trap half of the guests": {"100 °C": {"r²SCAN": -54.7, "r²SCAN+rVV10": -56.5, "PBEsol": -54.4, "RPBE": -48.4}, "400 °C": {"r²SCAN": -30.3, "r²SCAN+rVV10": -31.3, "PBEsol": -30.1, "RPBE": -26.8}, "800 °C": {"r²SCAN": -18.9, "r²SCAN+rVV10": -19.6, "PBEsol": -18.9, "RPBE": -16.8}}, "in r²SCAN": {"form": "The guest is on a site of N, 0.1 Å from its centre.", "guest's nearest atoms' distances, Å": {"Mo": [2.38, 2.39, 2.4, 2.42, 2.46, 2.46], "N": [2.85, 2.88, 2.92, 2.94, 2.94, 2.94, 3.02, 3.07]}, "guest's Bader charge, e": -0.65, "guest's Bader volume, Å³": 14.9, "quanta of the guest's vibrations, meV": [34, 36, 37], "relaxation volume, Å³": 14.3, "strain energy of the fixed cell, eV": 0.24, "atoms around the guest (x y z from it, Å)": "Mo -1.32 -1.66 -1.09; Mo -1.32 1.66 -1.09; Mo -1.28 0.00 2.03; Mo 1.73 -0.07 1.69; Mo 1.70 1.60 -0.77; Mo 1.70 -1.60 -0.80; N 0.09 -2.85 0.02; N 0.09 2.88 0.02; N 0.27 1.43 2.53; N 0.25 1.47 -2.53; N 0.26 -1.47 -2.53; N 0.25 -1.42 2.56; N -2.52 1.46 0.82; N -2.57 -1.44 0.86; N -2.69 0.00 -1.73; N 2.90 0.00 -1.70; Mo -1.21 0.00 -3.24"}}}, "notes_on_the_results": {"doubts": ["The fixed cell holds 0.67 eV of strain with the lowest interstitial, and in a larger one its energy would probably be lower by half of that or more.", "The fixed cell holds 0.27 eV of strain with the guest at the Mo vacancy, and in a larger one its energy would probably be lower by half of that or more."]}, "run_times": ["a perfect crystal, relaxed in r²SCAN in VASP, 3 runs (1 to 8 atoms): 80 to 1,858 s each on 32 vCPUs (AMD EPYC).", "a perfect crystal, relaxed in PBEsol in VASP, 2 runs (1 to 8 atoms): 40 to 996 s each on 32 vCPUs (AMD EPYC).", "a perfect crystal, relaxed in RPBE in VASP, 2 runs (1 to 8 atoms): 49 to 1,323 s each on 32 vCPUs (AMD EPYC).", "a perfect crystal, relaxed in r²SCAN+rVV10 in VASP, 2 runs (1 to 8 atoms): 50 to 1,572 s each on 32 vCPUs (AMD EPYC).", "a reference gas, relaxed in r²SCAN in VASP, with its vibrations, 4 runs (2 atoms): 171 to 351 s each on 16 vCPUs (AMD EPYC).", "a reference gas, relaxed in PBEsol in VASP, with its vibrations, 4 runs (2 atoms): 78 to 195 s each on 16 vCPUs (AMD EPYC).", "a reference gas, relaxed in RPBE in VASP, with its vibrations, 4 runs (2 atoms): 80 to 185 s each on 16 vCPUs (AMD EPYC).", "a reference gas, relaxed in r²SCAN+rVV10 in VASP, with its vibrations, 4 runs (2 atoms): 389 to 1,448 s each on 16 vCPUs (AMD EPYC).", "single points in r²SCAN and r²SCAN+rVV10 in VASP, with Bader charges by critic2, and r²SCAN's levels on the fine mesh, 13 runs (95 to 97 atoms): 2,908 to 13,466 s each on 32 vCPUs (AMD EPYC, Intel Xeon).", "a PBEsol single point in VASP, on the coarse mesh, 13 runs (95 to 97 atoms): 390 to 999 s each on 16 vCPUs (AMD EPYC, Intel Xeon).", "a RPBE single point in VASP, on the coarse mesh, 13 runs (95 to 97 atoms): 483 to 780 s each on 16 vCPUs (AMD EPYC, Intel Xeon).", "a search for forms and paths with the learned potential PET-OMat-S 1.0, which only proposes structures (97 atoms): 2,464 s on 8 vCPUs (AMD EPYC).", "a search for forms and paths with the learned potential PET-MAD-S 1.6, which only proposes structures (97 atoms): 3,177 s on 8 vCPUs (AMD EPYC).", "the choice of the next runs, with any further paths from the learned potential PET-OMat-S 1.0, 28 runs: 3 to 434 s each on 4 vCPUs (AMD EPYC, Intel Xeon).", "a r²SCAN single point in VASP, to screen a proposed structure, 143 runs (95 to 97 atoms): 392 to 2,492 s each on 16 vCPUs (AMD EPYC, Intel Xeon).", "a r²SCAN relaxation in VASP, with the guest's force constants, 15 runs (96 to 97 atoms): 1,155 to 6,546 s each on 32 vCPUs (AMD EPYC, Intel Xeon).", "a r²SCAN search for a saddle in VASP, with the guest's force constants and a descent to its ends, 17 runs (97 atoms): 2,111 to 8,498 s each on 32 vCPUs (AMD EPYC, Intel Xeon).", "a r²SCAN search for a saddle in VASP, from an elastic band, with the guest's force constants and a descent to its ends, 4 runs (97 atoms): 5,215 to 8,580 s each on 32 vCPUs (AMD EPYC, Intel Xeon).", "PBEsol single points in VASP, with and without spin, 4 runs (96 to 97 atoms): 1,021 to 1,454 s each on 16 vCPUs (AMD EPYC, Intel Xeon).", "a search for single sites' forms with the learned potential PET-MAD-S 1.6, which only proposes structures, 2 runs (95 atoms): 466 to 624 s each on 4 vCPUs (AMD EPYC).", "a search for single sites' forms with the learned potential PET-OMat-S 1.0, which only proposes structures, 2 runs (95 atoms): 341 to 469 s each on 4 vCPUs (AMD EPYC).", "a r²SCAN relaxation in VASP, 2 runs (95 atoms): 708 to 2,283 s each on 32 vCPUs (Intel Xeon).", "a search for the guest's forms at a vacancy with the learned potential PET-OMat-S 1.0, which only proposes structures, 4 runs (96 atoms): 112 to 396 s each on 8 vCPUs (AMD EPYC, Intel Xeon).", "a search for the guest's forms at a vacancy with the learned potential PET-MAD-S 1.6, which only proposes structures, 2 runs (96 atoms): 125 to 130 s each on 8 vCPUs (Intel Xeon)."]}